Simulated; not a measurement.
{"series": "Selective deposition: each precursor on a layer of iPrOH [isopropanol] on bare Cu(111)", "what_changes": "the precursor", "about": "These values are gathered from the members' own records, and the series may have further members that aren't given here. A pair of members is compared in the methods that have both. The methods disagree on it if two put it in opposite orders, each by more than any stated margin, and it's otherwise too close to tell if one is within that margin. Signs are counted likewise. A percentage is null where the mean size is within the margin. Agreement between methods doesn't show that they're right.", "quantities": [{"quantity": "the whole precursor's adsorption energy on the full layer, in eV", "methods_and_checks": ["Plane-wave PAW DFT on slabs in the DFT code. Learned potentials proposed the structures, r²SCAN+rVV10 converged them, and any other method is a single point on those. Energies have no zero-point terms. Each member has the fastest of its searched reactions, by transition-state theory at 250 °C and 10 Pa, so the sort can change along the series. A product can fall back until its by-product leaves, or until a further step uses it up, which is assumed to take a second. An H atom that splits off an arriving molecule on a metal is assumed not to return. The layer is one packing in a small periodic cell, on an ideal slab, and a missing molecule repeats in every cell. A real layer has a range of gaps, and boundaries and dirt, and can spread aside to make room. A co-reactant can also change it, as by hydrolysing a silane's remaining ligands. So these numbers don't say whether a real film grows. No barrier in a layer has been checked against a measurement. Forty cases on layers were searched again, from another seed and with twice the effort. In r²SCAN+rVV10, 76 bound states moved by 0.06 eV on average (5% of the binding), and three were lower by 0.2 to 0.9 eV. 126 reactions' tops moved by 0.15 eV (13% of their mean distance from the gas's level): 12 were lower by 0.2 to 1.3 eV, and 14 higher by 0.2 to 1.0. So the fastest rate at 250 °C moved over a hundredfold on 17 of 75 faces. Both searches share their potentials and their rules for sites, and can miss the same path. These are calculated steps on ideal slabs, and no forecast of whether or where a film grows, even where the methods agree. A rule that we built on such steps called 22 of 50 published cases of selective deposition rightly (44%), where always saying “no selectivity” gets 25."], "members": [{"member": "Hf(NMe₂)₄ [tetrakis(dimethylamido)hafnium]", "r²SCAN+rVV10": -0.65, "rev-vdW-DF2": -0.47, "optB88-vdW": -0.83}, {"member": "Ru(EtCp)₂ [bis(ethylcyclopentadienyl)ruthenium]", "r²SCAN+rVV10": -0.62, "rev-vdW-DF2": -0.56, "optB88-vdW": -0.79}, {"member": "Ru(tmm)(CO)₃ [tricarbonyl(trimethylenemethane)ruthenium]", "r²SCAN+rVV10": -0.5, "rev-vdW-DF2": -0.42, "optB88-vdW": -0.67}, {"member": "RuO₄ [ruthenium tetroxide]", "r²SCAN+rVV10": -3.6, "rev-vdW-DF2": -2.59, "optB88-vdW": -2.79}]}, {"quantity": "the energy of the fastest reaction's top on the full layer, from the reactants, in eV", "methods_and_checks": ["Plane-wave PAW DFT on slabs in the DFT code. Learned potentials proposed the structures, r²SCAN+rVV10 converged them, and any other method is a single point on those. Energies have no zero-point terms. Each member has the fastest of its searched reactions, by transition-state theory at 250 °C and 10 Pa, so the sort can change along the series. A product can fall back until its by-product leaves, or until a further step uses it up, which is assumed to take a second. An H atom that splits off an arriving molecule on a metal is assumed not to return. The layer is one packing in a small periodic cell, on an ideal slab, and a missing molecule repeats in every cell. A real layer has a range of gaps, and boundaries and dirt, and can spread aside to make room. A co-reactant can also change it, as by hydrolysing a silane's remaining ligands. So these numbers don't say whether a real film grows. No barrier in a layer has been checked against a measurement. Forty cases on layers were searched again, from another seed and with twice the effort. In r²SCAN+rVV10, 76 bound states moved by 0.06 eV on average (5% of the binding), and three were lower by 0.2 to 0.9 eV. 126 reactions' tops moved by 0.15 eV (13% of their mean distance from the gas's level): 12 were lower by 0.2 to 1.3 eV, and 14 higher by 0.2 to 1.0. So the fastest rate at 250 °C moved over a hundredfold on 17 of 75 faces. Both searches share their potentials and their rules for sites, and can miss the same path. These are calculated steps on ideal slabs, and no forecast of whether or where a film grows, even where the methods agree. A rule that we built on such steps called 22 of 50 published cases of selective deposition rightly (44%), where always saying “no selectivity” gets 25."], "members": [{"member": "Hf(NMe₂)₄ [tetrakis(dimethylamido)hafnium]", "note": "[C₃H₇O]* + Hf(NMe₂)₄ → NMe₂* + [C₃H₇O]Hf(NMe₂)₃, where the inhibitor's group is in square brackets. Its top is a constrained structure, and no saddle.", "r²SCAN+rVV10": 0.14, "rev-vdW-DF2": 0.31, "optB88-vdW": -0.08}, {"member": "Ru(EtCp)₂ [bis(ethylcyclopentadienyl)ruthenium]", "note": "Ru(EtCp)₂ → C₁₄H₁₇Ru* + H*, by C–H scission. Somewhere on its path inhibitors have moved across the face, with no barrier calculated for that.", "r²SCAN+rVV10": 1.34, "rev-vdW-DF2": 1.62, "optB88-vdW": 1.37}, {"member": "Ru(tmm)(CO)₃ [tricarbonyl(trimethylenemethane)ruthenium]", "note": "Ru(tmm)(CO)₃ → Ru(tmm)(CO)₂* + CO*. Somewhere on its path inhibitors have moved across the face, with no barrier calculated for that.", "r²SCAN+rVV10": 0.68, "rev-vdW-DF2": 1.24, "optB88-vdW": 1.07}, {"member": "RuO₄ [ruthenium tetroxide]", "note": "RuO₄ → RuO₃* + O*. Somewhere on its path inhibitors have moved across the face, with no barrier calculated for that.", "r²SCAN+rVV10": -2.81, "rev-vdW-DF2": -1.7, "optB88-vdW": -1.91}]}, {"quantity": "the whole precursor's adsorption energy on the layer with one molecule missing, in eV", "methods_and_checks": ["Plane-wave PAW DFT on slabs in the DFT code. Learned potentials proposed the structures, r²SCAN+rVV10 converged them, and any other method is a single point on those. Energies have no zero-point terms. Each member has the fastest of its searched reactions, by transition-state theory at 250 °C and 10 Pa, so the sort can change along the series. A product can fall back until its by-product leaves, or until a further step uses it up, which is assumed to take a second. An H atom that splits off an arriving molecule on a metal is assumed not to return. The layer is one packing in a small periodic cell, on an ideal slab, and a missing molecule repeats in every cell. A real layer has a range of gaps, and boundaries and dirt, and can spread aside to make room. A co-reactant can also change it, as by hydrolysing a silane's remaining ligands. So these numbers don't say whether a real film grows. No barrier in a layer has been checked against a measurement. Forty cases on layers were searched again, from another seed and with twice the effort. In r²SCAN+rVV10, 76 bound states moved by 0.06 eV on average (5% of the binding), and three were lower by 0.2 to 0.9 eV. 126 reactions' tops moved by 0.15 eV (13% of their mean distance from the gas's level): 12 were lower by 0.2 to 1.3 eV, and 14 higher by 0.2 to 1.0. So the fastest rate at 250 °C moved over a hundredfold on 17 of 75 faces. Both searches share their potentials and their rules for sites, and can miss the same path. These are calculated steps on ideal slabs, and no forecast of whether or where a film grows, even where the methods agree. A rule that we built on such steps called 22 of 50 published cases of selective deposition rightly (44%), where always saying “no selectivity” gets 25."], "members": [{"member": "Hf(NMe₂)₄ [tetrakis(dimethylamido)hafnium]", "r²SCAN+rVV10": -0.99, "rev-vdW-DF2": -0.77, "optB88-vdW": -1.13}, {"member": "Ru(EtCp)₂ [bis(ethylcyclopentadienyl)ruthenium]", "r²SCAN+rVV10": -1.04, "rev-vdW-DF2": -0.83, "optB88-vdW": -1.14}, {"member": "Ru(tmm)(CO)₃ [tricarbonyl(trimethylenemethane)ruthenium]", "note": "It binds more strongly beyond a barrier to its entry.", "r²SCAN+rVV10": -0.36, "rev-vdW-DF2": 0.17, "optB88-vdW": 0.03}, {"member": "RuO₄ [ruthenium tetroxide]", "r²SCAN+rVV10": -3.75, "rev-vdW-DF2": -2.69, "optB88-vdW": -2.86}]}, {"quantity": "the energy of the fastest reaction's top on the layer with one molecule missing, from the reactants, in eV", "methods_and_checks": ["Plane-wave PAW DFT on slabs in the DFT code. Learned potentials proposed the structures, r²SCAN+rVV10 converged them, and any other method is a single point on those. Energies have no zero-point terms. Each member has the fastest of its searched reactions, by transition-state theory at 250 °C and 10 Pa, so the sort can change along the series. A product can fall back until its by-product leaves, or until a further step uses it up, which is assumed to take a second. An H atom that splits off an arriving molecule on a metal is assumed not to return. The layer is one packing in a small periodic cell, on an ideal slab, and a missing molecule repeats in every cell. A real layer has a range of gaps, and boundaries and dirt, and can spread aside to make room. A co-reactant can also change it, as by hydrolysing a silane's remaining ligands. So these numbers don't say whether a real film grows. No barrier in a layer has been checked against a measurement. Forty cases on layers were searched again, from another seed and with twice the effort. In r²SCAN+rVV10, 76 bound states moved by 0.06 eV on average (5% of the binding), and three were lower by 0.2 to 0.9 eV. 126 reactions' tops moved by 0.15 eV (13% of their mean distance from the gas's level): 12 were lower by 0.2 to 1.3 eV, and 14 higher by 0.2 to 1.0. So the fastest rate at 250 °C moved over a hundredfold on 17 of 75 faces. Both searches share their potentials and their rules for sites, and can miss the same path. These are calculated steps on ideal slabs, and no forecast of whether or where a film grows, even where the methods agree. A rule that we built on such steps called 22 of 50 published cases of selective deposition rightly (44%), where always saying “no selectivity” gets 25."], "members": [{"member": "Hf(NMe₂)₄ [tetrakis(dimethylamido)hafnium]", "note": "[C₃H₇O]* + Hf(NMe₂)₄ → NMe₂* + [C₃H₇O]Hf(NMe₂)₃, where the inhibitor's group is in square brackets. Its top is a constrained structure, and no saddle.", "r²SCAN+rVV10": -0.12, "rev-vdW-DF2": 0.06, "optB88-vdW": -0.32}, {"member": "Ru(EtCp)₂ [bis(ethylcyclopentadienyl)ruthenium]", "note": "Ru(EtCp)₂ → C₁₄H₁₇Ru* + H*, by C–H scission. Somewhere on its path inhibitors have moved across the face, with no barrier calculated for that.", "r²SCAN+rVV10": 0.36, "rev-vdW-DF2": 0.67, "optB88-vdW": 0.44}, {"member": "Ru(tmm)(CO)₃ [tricarbonyl(trimethylenemethane)ruthenium]", "note": "Ru(tmm)(CO)₃ → Ru(tmm)(CO)₂* + CO*. Its top is a constrained structure, and no saddle. Somewhere on its path inhibitors have moved across the face, with no barrier calculated for that.", "r²SCAN+rVV10": -0.03, "rev-vdW-DF2": 0.39, "optB88-vdW": 0.12}, {"member": "RuO₄ [ruthenium tetroxide]", "note": "RuO₄ → RuO₃* + O*.", "r²SCAN+rVV10": -3.08, "rev-vdW-DF2": -2.06, "optB88-vdW": -2.22}]}]}